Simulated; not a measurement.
{"series": "Vacancies, alone or with a guest, diffusing along the Σ13 (320)[001] symmetric tilt boundary of TiN (rock salt)", "what_changes": "the moving element", "about": "These values are gathered from the members' own records, and the series may have further members that aren't given here. A pair of members is compared in the methods that have both. The methods disagree on it if two put it in opposite orders, each by more than any stated margin, and it's otherwise too close to tell if one is within that margin. Signs are counted likewise. A percentage is null where the mean size is within the margin. Agreement between methods doesn't show that they're right.", "quantities": [{"quantity": "migration barrier in the easiest direction, in eV", "methods_and_checks": ["r²SCAN forms and saddles in the DFT code, from a learned potential's search, with the other methods as single points on those structures, scaled to their own lattices. They're at 0 K, with one defect in a small periodic cell. Each migration barrier counts from the lowest state in its own cell, so a boundary that binds the mover can have a higher one than the crystal and still carry more. A migration barrier leaves out the cost of forming the defect. No antisites were sought. Too few measurements could be compared to pass or fail our migration barriers in conducting compounds. The mean error of r²SCAN was 1.56 eV for 3 loosely measured activation energies of guests in films of TiN (205% of their size, with all of ours too high). Such measurements disagree widely, and a film may have open gaps between its grains."], "members": [{"member": "the N vacancy", "r²SCAN": 2.02, "PBEsol": 1.99, "RPBE": 1.77}, {"member": "O in place of N, with one N vacancy", "r²SCAN": 2.66, "PBEsol": 2.59, "RPBE": 2.29}, {"member": "Al in place of Ti, with one Ti vacancy", "r²SCAN": 2.63, "PBEsol": 2.77, "RPBE": 2.33}, {"member": "Si in place of Ti, with one Ti vacancy", "r²SCAN": 2.4, "PBEsol": 2.19, "RPBE": 2.24}, {"member": "the Ti vacancy", "r²SCAN": 2.5, "PBEsol": 2.64, "RPBE": 2.33}, {"member": "Cu in place of Ti, with one Ti vacancy", "r²SCAN": 2.78, "PBEsol": 2.9, "RPBE": 2.68}], "agreement": {"margin": 0.05, "all methods": {"on_each_member's_sign": {"agree": 6, "disagree": 0}, "on_each_pair's_order": {"agree": 11, "disagree": 0, "too_close_to_tell": 4}}, "PBEsol against r²SCAN": {"on_each_member's_sign": {"agree": 6, "disagree": 0}, "on_each_pair's_order": {"agree": 13, "disagree": 0, "too_close_to_tell": 2}, "mean_difference": 0.015, "mean_absolute_difference_as_percent_of_the_mean_size": 4.7, "mean_absolute_difference_in_changes_between_members_as_percent_of_their_mean_size": 53.7}, "RPBE against r²SCAN": {"on_each_member's_sign": {"agree": 6, "disagree": 0}, "on_each_pair's_order": {"agree": 11, "disagree": 0, "too_close_to_tell": 4}, "mean_difference": -0.225, "mean_absolute_difference_as_percent_of_the_mean_size": 9.0, "mean_absolute_difference_in_changes_between_members_as_percent_of_their_mean_size": 39.3}}}, {"quantity": "segregation energy of the lowest state, in eV (negative where it's bound)", "methods_and_checks": [{"for": ["the N vacancy", "O in place of N, with one N vacancy", "Al in place of Ti, with one Ti vacancy", "Si in place of Ti, with one Ti vacancy", "the Ti vacancy"], "about": "r²SCAN forms and saddles in the DFT code, from a learned potential's search, with the other methods as single points on those structures, scaled to their own lattices. They're at 0 K, with one defect in a small periodic cell. Each migration barrier counts from the lowest state in its own cell, so a boundary that binds the mover can have a higher one than the crystal and still carry more. A migration barrier leaves out the cost of forming the defect. No antisites were sought. Too few measurements could be compared to pass or fail our migration barriers in conducting compounds. The mean error of r²SCAN was 1.56 eV for 3 loosely measured activation energies of guests in films of TiN (205% of their size, with all of ours too high). Such measurements disagree widely, and a film may have open gaps between its grains."}, {"for": ["Cu in place of Ti, with one Ti vacancy"], "about": "r²SCAN forms and saddles in the DFT code, from a learned potential's search, with the other methods as single points on those structures, scaled to their own lattices. They're at 0 K, with one defect in a small periodic cell. Each migration barrier counts from the lowest state in its own cell, so a boundary that binds the mover can have a higher one than the crystal and still carry more. A migration barrier leaves out the cost of forming the defect. No antisites were sought. Too few measurements could be compared to pass or fail our migration barriers in conducting compounds. The mean error of r²SCAN was 1.56 eV for 3 loosely measured activation energies of guests in films of TiN (205% of their size, with all of ours too high). Such measurements disagree widely, and a film may have open gaps between its grains. The perfect crystal's energy, from which a segregation energy counts, is corrected to a cell of 432 sites, by r²SCAN's change there, in every method. "}], "members": [{"member": "the N vacancy", "r²SCAN": -0.36, "PBEsol": -0.4, "RPBE": -0.23}, {"member": "O in place of N, with one N vacancy", "r²SCAN": -0.98, "PBEsol": -1.02, "RPBE": -0.77}, {"member": "Al in place of Ti, with one Ti vacancy", "r²SCAN": -0.7, "PBEsol": -0.66, "RPBE": -0.59}, {"member": "Si in place of Ti, with one Ti vacancy", "r²SCAN": -1.52, "PBEsol": -1.09, "RPBE": -1.25}, {"member": "the Ti vacancy", "r²SCAN": -0.69, "PBEsol": -0.63, "RPBE": -0.59}, {"member": "Cu in place of Ti, with one Ti vacancy", "r²SCAN": -1.86, "PBEsol": -1.78, "RPBE": -1.86}], "agreement": {"margin": 0.05, "all methods": {"on_each_member's_sign": {"agree": 6, "disagree": 0}, "on_each_pair's_order": {"agree": 14, "disagree": 0, "too_close_to_tell": 1}}, "PBEsol against r²SCAN": {"on_each_member's_sign": {"agree": 6, "disagree": 0}, "on_each_pair's_order": {"agree": 14, "disagree": 0, "too_close_to_tell": 1}, "mean_difference": 0.0883, "mean_absolute_difference_as_percent_of_the_mean_size": 11.3, "mean_absolute_difference_in_changes_between_members_as_percent_of_their_mean_size": 26.6}, "RPBE against r²SCAN": {"on_each_member's_sign": {"agree": 6, "disagree": 0}, "on_each_pair's_order": {"agree": 14, "disagree": 0, "too_close_to_tell": 1}, "mean_difference": 0.137, "mean_absolute_difference_as_percent_of_the_mean_size": 13.4, "mean_absolute_difference_in_changes_between_members_as_percent_of_their_mean_size": 16.6}}}, {"quantity": "migration barrier in the easiest direction less the perfect crystal's, in eV", "methods_and_checks": ["r²SCAN forms and saddles in the DFT code, from a learned potential's search, with the other methods as single points on those structures, scaled to their own lattices. They're at 0 K, with one defect in a small periodic cell. Each migration barrier counts from the lowest state in its own cell, so a boundary that binds the mover can have a higher one than the crystal and still carry more. A migration barrier leaves out the cost of forming the defect. No antisites were sought. Too few measurements could be compared to pass or fail our migration barriers in conducting compounds. The mean error of r²SCAN was 1.56 eV for 3 loosely measured activation energies of guests in films of TiN (205% of their size, with all of ours too high). Such measurements disagree widely, and a film may have open gaps between its grains."], "members": [{"member": "the N vacancy", "r²SCAN": -1.76, "PBEsol": -1.72, "RPBE": -1.56}, {"member": "O in place of N, with one N vacancy", "r²SCAN": -0.75, "PBEsol": -0.77, "RPBE": -0.72}, {"member": "Al in place of Ti, with one Ti vacancy", "r²SCAN": -1.18, "PBEsol": -1.17, "RPBE": -1.15}, {"member": "Si in place of Ti, with one Ti vacancy", "r²SCAN": -1.31, "PBEsol": -1.78, "RPBE": -1.08}, {"member": "the Ti vacancy", "r²SCAN": -1.37, "PBEsol": -1.38, "RPBE": -1.2}, {"member": "Cu in place of Ti, with one Ti vacancy", "r²SCAN": -0.13, "PBEsol": -0.09, "RPBE": 0.06}], "agreement": {"margin": 0.05, "all methods": {"on_each_member's_sign": {"agree": 5, "disagree": 1}, "on_each_pair's_order": {"agree": 11, "disagree": 3, "too_close_to_tell": 1}}, "PBEsol against r²SCAN": {"on_each_member's_sign": {"agree": 6, "disagree": 0}, "on_each_pair's_order": {"agree": 13, "disagree": 2}, "mean_difference": -0.0683, "mean_absolute_difference_as_percent_of_the_mean_size": 9.1, "mean_absolute_difference_in_changes_between_members_as_percent_of_their_mean_size": 27.1}, "RPBE against r²SCAN": {"on_each_member's_sign": {"agree": 5, "disagree": 1}, "on_each_pair's_order": {"agree": 13, "disagree": 1, "too_close_to_tell": 1}, "mean_difference": 0.142, "mean_absolute_difference_as_percent_of_the_mean_size": 13.1, "mean_absolute_difference_in_changes_between_members_as_percent_of_their_mean_size": 15.1}}}, {"quantity": "activation energy of that mover's dilute flux in the easiest direction less the perfect crystal's, in eV (with the segregation energy counted)", "methods_and_checks": [{"for": ["the N vacancy", "O in place of N, with one N vacancy", "Al in place of Ti, with one Ti vacancy", "Si in place of Ti, with one Ti vacancy", "the Ti vacancy"], "about": "r²SCAN forms and saddles in the DFT code, from a learned potential's search, with the other methods as single points on those structures, scaled to their own lattices. They're at 0 K, with one defect in a small periodic cell. Each migration barrier counts from the lowest state in its own cell, so a boundary that binds the mover can have a higher one than the crystal and still carry more. A migration barrier leaves out the cost of forming the defect. No antisites were sought. Too few measurements could be compared to pass or fail our migration barriers in conducting compounds. The mean error of r²SCAN was 1.56 eV for 3 loosely measured activation energies of guests in films of TiN (205% of their size, with all of ours too high). Such measurements disagree widely, and a film may have open gaps between its grains."}, {"for": ["Cu in place of Ti, with one Ti vacancy"], "about": "r²SCAN forms and saddles in the DFT code, from a learned potential's search, with the other methods as single points on those structures, scaled to their own lattices. They're at 0 K, with one defect in a small periodic cell. Each migration barrier counts from the lowest state in its own cell, so a boundary that binds the mover can have a higher one than the crystal and still carry more. A migration barrier leaves out the cost of forming the defect. No antisites were sought. Too few measurements could be compared to pass or fail our migration barriers in conducting compounds. The mean error of r²SCAN was 1.56 eV for 3 loosely measured activation energies of guests in films of TiN (205% of their size, with all of ours too high). Such measurements disagree widely, and a film may have open gaps between its grains. The perfect crystal's energy, from which a segregation energy counts, is corrected to a cell of 432 sites, by r²SCAN's change there, in every method. "}], "members": [{"member": "the N vacancy", "r²SCAN": -2.12, "PBEsol": -2.12, "RPBE": -1.79}, {"member": "O in place of N, with one N vacancy", "r²SCAN": -1.72, "PBEsol": -1.8, "RPBE": -1.49}, {"member": "Al in place of Ti, with one Ti vacancy", "r²SCAN": -1.87, "PBEsol": -1.82, "RPBE": -1.73}, {"member": "Si in place of Ti, with one Ti vacancy", "r²SCAN": -2.82, "PBEsol": -2.87, "RPBE": -2.33}, {"member": "the Ti vacancy", "r²SCAN": -2.05, "PBEsol": -2.01, "RPBE": -1.79}, {"member": "Cu in place of Ti, with one Ti vacancy", "r²SCAN": -1.99, "PBEsol": -1.87, "RPBE": -1.8}], "agreement": {"margin": 0.05, "all methods": {"on_each_member's_sign": {"agree": 6, "disagree": 0}, "on_each_pair's_order": {"agree": 10, "disagree": 0, "too_close_to_tell": 5}}, "PBEsol against r²SCAN": {"on_each_member's_sign": {"agree": 6, "disagree": 0}, "on_each_pair's_order": {"agree": 13, "disagree": 0, "too_close_to_tell": 2}, "mean_difference": 0.0133, "mean_absolute_difference_as_percent_of_the_mean_size": 2.7, "mean_absolute_difference_in_changes_between_members_as_percent_of_their_mean_size": 21.2}, "RPBE against r²SCAN": {"on_each_member's_sign": {"agree": 6, "disagree": 0}, "on_each_pair's_order": {"agree": 12, "disagree": 0, "too_close_to_tell": 3}, "mean_difference": 0.273, "mean_absolute_difference_as_percent_of_the_mean_size": 13.0, "mean_absolute_difference_in_changes_between_members_as_percent_of_their_mean_size": 34.9}}}]}